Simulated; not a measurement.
{"subject": "Segregation of Mo to the Σ5 (210)[001] symmetric tilt boundary of Rh (fcc)", "series": ["Guests at the Σ5 (210)[001] symmetric tilt boundary of Rh (fcc), in which the guest changes", "Mo at the grain boundaries of Rh (fcc), in which the boundary changes", "Mo at the Σ5 (210)[001] symmetric tilt boundary of fcc metals, in which the host changes"], "method": "Plane-wave PAW r²SCAN, at a cutoff of 450 eV, with no spin–orbit coupling, zero-point energy or entropy. The periodic cell has 150 sites and one guest for every 0.81 nm² of the boundary, 8.5 Å from its images. Its size is fixed, and its second boundary, whose atoms are held, is 13.1 Å away. The learned potential PET-MAD proposed forms at the boundary from 24 starts. r²SCAN relaxed 7 of those forms, mostly the likeliest to be lowest. The perfect crystal, in a cell of 108 sites, was searched likewise. The starts had the guest both on sites and in holes, and an atom that it replaces goes to the perfect crystal. A guest beside a vacancy wasn't tried, and a large one may lie lower there. Relaxations ran to 0.015 eV/Å, looser than the program's default, on 5 k-points with a Gaussian smearing of 0.25 eV. Each energy is a single point on 25 k-points, at a smearing of 0.15 eV, with a search for lower electronic states, extrapolated to no smearing. In those the program solves a few k-points and interpolates to the rest, which isn't its default, and the search's trials take a coarser mesh. The other cells' meshes are about as dense. The other methods are such single points on r²SCAN's lowest structures, scaled to their own volume of Rh: PBEsol (360 eV, lengths × 0.9943) and RPBE (360 eV, lengths × 1.0142). Neighbours are an element's atoms up to 1.25 times as far as its nearest. A segregation energy is a form's energy less that of the guest's lowest form in the perfect crystal, so a negative one means that the boundary binds it. Whether the guest would dissolve or precipitate isn't tested.", "known_errors": "In our tests on 14 cases in metals, twice the area moved the lowest segregation energy by 0.04 eV on average (6% of the mean size, and at most 0.20 eV), and the change in the work of separation by 0.05 eV on average (5% of the mean size, and at most 0.39 eV). Harder searches on other potentials found a form over 0.05 eV lower, in the bulk or at the boundary, in none of 40 random cases, and on the faces in 1 of 40.", "lab_check": "This sort missed its lab check, of segregation energies in metals. Differences between guests' enthalpies in one metal were off by 0.43 eV, or 139% of their measured size. The median of three of our higher-energy boundaries stood for a polycrystal. Ours is the lowest site's energy at 0 K, while a measurement is made hot, and averages over many sites.", "clean_boundary": {"method": "r²SCAN", "crystal": "fcc", "sigma": 5, "disorientation_deg": 36.87, "energy_J_m2": 1.457, "excess_volume_A": 0.38, "work_of_separation_J_m2": 4.15, "roomiest_hole_radius_A": 2.2, "roomiest_hole_radius_in_the_bulk_A": 1.9, "repeat_in_coincidence_cells": 1, "found_by": "A search of 1,798 trials on interatomic potentials, ranked by the learned PET-MAD, varied the grains' slide, the boundary's number of atoms and its repeat, at the crystal's composition. r²SCAN relaxed the lowest candidates, and this is the lowest of those that ended soundly, or the simplest that ties with it."}, "in_the_perfect_crystal": [{"form": "in place of Rh", "r²SCAN": {"site_without_the_guest": {"neighbours": "12 Rh at a mean 2.69 Å", "Voronoi_volume_A3": 13.7}, "guest_to_neighbours_A": {"Rh": [2.67, 2.67, 2.67, 2.67, 2.67, 2.67, 2.67, 2.67, 2.67, 2.67, 2.67, 2.67]}, "guest_Voronoi_volume_A3": 13.5, "largest_move_of_the_host_A": 0.03, "guest_Bader_charge_e": 1.08}}], "at_the_boundary": [{"form": "in place of Rh, 1.1 Å from the plane", "such_places_per_nm2": 6.19, "r²SCAN": {"site_without_the_guest": {"neighbours": "10 Rh at a mean 2.64 Å", "Voronoi_volume_A3": 14.3}, "guest_to_neighbours_A": {"Rh": [2.33, 2.55, 2.55, 2.58, 2.59, 2.61, 2.61, 2.82, 2.82, 2.84]}, "guest_Voronoi_volume_A3": 14.0, "largest_move_of_the_host_A": 0.06, "guest_Bader_charge_e": 1.07, "segregation_energy_eV": -0.07}}, {"form": "in place of Rh, 1.2 Å from the plane", "such_places_per_nm2": 6.19, "r²SCAN": {"site_without_the_guest": {"neighbours": "10 Rh at a mean 2.65 Å", "Voronoi_volume_A3": 14.4}, "guest_to_neighbours_A": {"Rh": [2.33, 2.55, 2.55, 2.58, 2.6, 2.61, 2.61, 2.8, 2.85, 2.85]}, "guest_Voronoi_volume_A3": 14.0, "largest_move_of_the_host_A": 0.06, "guest_Bader_charge_e": 1.07, "segregation_energy_eV": -0.07}}, {"form": "in place of Rh, 2.7 Å from the plane (the tightest site)", "such_places_per_nm2": 6.19, "r²SCAN": {"site_without_the_guest": {"neighbours": "12 Rh at a mean 2.69 Å", "Voronoi_volume_A3": 13.7}, "guest_to_neighbours_A": {"Rh": [2.56, 2.56, 2.66, 2.66, 2.67, 2.69, 2.71, 2.71, 2.72, 2.72, 2.74, 2.79]}, "guest_Voronoi_volume_A3": 13.6, "largest_move_of_the_host_A": 0.05, "guest_Bader_charge_e": 1.08, "segregation_energy_eV": -0.06}}, {"form": "in place of Rh, 2.8 Å from the plane", "such_places_per_nm2": 6.19, "r²SCAN": {"site_without_the_guest": {"neighbours": "12 Rh at a mean 2.69 Å", "Voronoi_volume_A3": 13.8}, "guest_to_neighbours_A": {"Rh": [2.57, 2.57, 2.66, 2.66, 2.67, 2.69, 2.7, 2.71, 2.72, 2.72, 2.74, 2.81]}, "guest_Voronoi_volume_A3": 13.6, "largest_move_of_the_host_A": 0.04, "guest_Bader_charge_e": 1.08, "segregation_energy_eV": -0.05}}, {"form": "in place of Rh, 1.9 Å from the plane", "such_places_per_nm2": 6.19, "r²SCAN": {"site_without_the_guest": {"neighbours": "11 Rh at a mean 2.70 Å", "Voronoi_volume_A3": 15.0}, "guest_to_neighbours_A": {"Rh": [2.6, 2.61, 2.61, 2.69, 2.69, 2.7, 2.7, 2.7, 2.72, 2.76, 2.76]}, "guest_Voronoi_volume_A3": 14.6, "largest_move_of_the_host_A": 0.07, "guest_Bader_charge_e": 1.07, "segregation_energy_eV": 0.1}}, {"form": "in place of Rh, 1.8 Å from the plane", "such_places_per_nm2": 6.19, "r²SCAN": {"site_without_the_guest": {"neighbours": "11 Rh at a mean 2.71 Å", "Voronoi_volume_A3": 15.0}, "guest_to_neighbours_A": {"Rh": [2.59, 2.61, 2.62, 2.69, 2.69, 2.7, 2.7, 2.7, 2.73, 2.76, 2.76]}, "guest_Voronoi_volume_A3": 14.6, "largest_move_of_the_host_A": 0.07, "guest_Bader_charge_e": 1.07, "segregation_energy_eV": 0.11}}, {"form": "in place of Rh, on the plane (the roomiest site)", "such_places_per_nm2": 6.19, "r²SCAN": {"site_without_the_guest": {"neighbours": "12 Rh at a mean 2.81 Å", "Voronoi_volume_A3": 16.2}, "guest_to_neighbours_A": {"Rh": [2.7, 2.7, 2.7, 2.7, 2.77, 2.81, 2.81, 2.82, 2.82, 2.85, 2.86, 2.86]}, "guest_Voronoi_volume_A3": 15.7, "largest_move_of_the_host_A": 0.06, "guest_Bader_charge_e": 1.01, "segregation_energy_eV": 0.42}}], "lowest_form": {"segregation_energy_eV": {"r²SCAN": -0.07, "PBEsol": -0.05, "RPBE": -0.04}, "agreement": "In r²SCAN the boundary binds the guest. In PBEsol and RPBE the value is within 0.05 eV of zero. They span 0.03 eV, or 43% of the largest."}, "cohesion": {"method": "The cell is parted at the weakest cut that was found for the clean boundary (others may be as weak) by 13 Å of vacuum, with a dipole correction, and relaxed. The change in the work of separation is the guest's energy on the faces less that in its lowest form at the boundary (Rice and Wang's measure), so a positive one strengthens it and a negative one embrittles it. This is ideal brittle parting, with no plasticity, and it matters only as far as the guest gathers there. r²SCAN relaxed 3 of the potential's forms on the faces.", "lab_check": "This sort passed its lab check, of the sign of a guest's effect on cohesion in metals. Most of those measurements are loose, and the size of the change is unchecked.", "doubts": ["Some of these results are doubtful; see the notes after them."], "with_the_guest_in_its_lowest_form_on_or_just_under_either_face": {"form": "in place of Rh, 2.3 Å beneath the outermost plane of a face", "r²SCAN": {"site_without_the_guest": {"neighbours": "12 Rh at a mean 2.67 Å", "Voronoi_volume_A3": 13.5}, "guest_to_neighbours_A": {"Rh": [2.52, 2.62, 2.62, 2.63, 2.68, 2.68, 2.68, 2.68, 2.69, 2.72, 2.72, 2.76]}, "guest_Voronoi_volume_A3": 13.4, "largest_move_of_the_host_A": 0.04, "guest_Bader_charge_e": 1.12, "change_in_work_function_eV": -0.01, "segregation_energy_eV": -0.22}, "change_in_work_of_separation_eV_per_guest": {"r²SCAN": -0.15, "PBEsol": -0.17, "RPBE": -0.16}, "at_this_coverage": {"r²SCAN": {"J_m2": -0.03, "percent_of_the_clean_work": -0.7}}, "agreement": "The methods agree on the sign. In r²SCAN, PBEsol and RPBE it lowers the work of separation of the boundary. They span 0.02 eV, or 12% of the largest."}, "with_the_guest_left_where_that_cut_finds_it": {"form": "in place of Rh, 0.8 Å beneath the outermost plane of a face, though open to the vacuum", "r²SCAN": {"site_without_the_guest": {"neighbours": "9 Rh at a mean 2.66 Å"}, "guest_to_neighbours_A": {"Rh": [2.52, 2.52, 2.56, 2.62, 2.64, 2.64, 2.64, 2.64, 2.77]}, "largest_move_of_the_host_A": 0.19, "guest_Bader_charge_e": 1.01, "change_in_work_function_eV": -0.03, "segregation_energy_eV": 0.27}, "change_in_work_of_separation_eV_per_guest": {"r²SCAN": 0.34, "PBEsol": 0.3, "RPBE": 0.32}, "at_this_coverage": {"r²SCAN": {"J_m2": 0.07, "percent_of_the_clean_work": 1.6}}, "agreement": "The methods agree on the sign. In r²SCAN, PBEsol and RPBE it raises the work of this parting, which isn't the easiest. They span 0.04 eV, or 12% of the largest."}, "notes_on_the_results": {"doubts": ["In r²SCAN, on the faces, the cell without the guest is magnetic, which may be an artefact."]}}, "structure": {"about": "The lowest form at the boundary, relaxed in r²SCAN, in Å, from the guest outwards. The boundary is normal to z.", "cell": [[9.502, -4.249, 0.0], [0.0, 8.498, 0.0], [0.0, 0.0, 26.248]], "atoms": "Mo 0.00 0.00 0.00; Rh 0.00 0.02 -2.33; Rh -1.88 -0.83 1.51; Rh 1.88 -0.83 1.51; Rh 0.00 0.88 2.42; Rh 0.00 -2.52 0.61; Rh -1.88 1.70 0.61; Rh 1.88 1.70 0.61; Rh -1.93 -1.70 -1.16; Rh 1.93 -1.70 -1.16; Rh 0.00 2.59 -1.17; Rh 0.00 -1.68 3.23; Rh 0.00 3.39 1.56; Rh 3.81 -0.01 0.00; Rh -3.81 -0.01 0.00; Rh 0.00 -2.50 -3.01; Rh -1.90 1.75 -3.00; Rh 1.90 1.75 -3.00; Rh -1.91 -0.79 -3.91; Rh 1.91 -0.79 -3.91; Rh -3.81 0.04 -2.37; Rh 3.81 0.04 -2.37; Rh 1.90 0.02 4.10; Rh -1.90 0.02 4.10; Rh -1.90 2.57 3.24; Rh 1.90 2.56 3.24; Rh -1.90 -3.36 2.44; Rh 1.90 -3.36 2.44; Rh -3.79 0.88 2.44; Rh 3.79 0.88 2.44; Rh -3.81 -2.53 0.66; Rh 3.81 -2.53 0.66; Rh -1.91 4.24 0.01; Rh 1.91 -4.26 0.01; Rh -3.81 2.57 -1.17; Rh 0.00 0.94 -4.81; Rh 1.91 -4.22 -2.36; Rh 0.00 3.45 -3.90; Rh -1.91 4.28 -2.36; Rh 0.00 1.72 5.00; Rh -3.82 -1.69 3.26; Rh 3.82 -1.69 3.26; Rh -3.81 3.43 1.57; Rh -3.80 -2.49 -3.02; Rh 3.81 -2.49 -3.02; Rh 0.00 -1.63 -5.59; Rh 0.00 -0.84 5.77; Rh 0.00 -4.23 4.10; Rh 1.90 -2.53 4.99; Rh -1.90 -2.53 4.99; Rh 1.90 -3.31 -4.80; Rh -1.90 -3.31 -4.80; Rh -3.80 0.93 -4.80; Rh 3.80 0.93 -4.80; Rh -1.90 2.62 -5.59; Rh 1.90 2.62 -5.59; Rh -3.80 3.46 -3.92; Rh 3.80 1.71 4.99; Rh -3.80 1.71 4.99; Rh 3.81 -5.06 1.57; Rh -1.90 0.07 -6.46; Rh 1.90 0.07 -6.46; Rh -3.80 -1.63 -5.60; Rh 3.80 -1.63 -5.60; Rh -1.90 3.41 5.77; Rh -3.80 -0.85 5.78; Rh 3.80 -0.85 5.78; Rh 1.91 0.85 6.66; Rh -1.90 0.85 6.66; Rh 3.80 -4.22 4.11; Rh -3.80 4.27 4.11; Rh 3.81 -5.93 -1.17; Rh 3.80 -5.04 -3.92; Rh 0.00 -3.39 6.66; Rh 0.00 1.77 -7.34; Rh 0.00 -4.17 -6.46; Rh 1.90 -5.09 5.77; Rh 1.90 -1.69 7.53; Rh -1.90 -1.69 7.53; Rh 0.00 2.55 7.53; Rh -1.90 -2.48 -7.35; Rh 1.90 -2.48 -7.35; Rh 0.00 -0.79 -8.13; Rh 0.00 -0.01 8.32; Rh 3.80 -3.40 6.66; Rh 3.80 1.77 -7.35; Rh -3.80 1.77 -7.35; Rh 3.80 -4.18 -6.47; Rh -3.80 4.32 -6.47; Rh -3.80 2.56 7.53; Rh -3.80 -0.79 -8.14; Rh 3.80 -0.79 -8.14; Rh -1.90 3.46 -8.13; Rh -3.80 -0.01 8.33; Rh 3.80 -0.01 8.33; Rh -3.80 5.10 6.66; Rh 1.90 0.91 -9.01; Rh -1.90 0.91 -9.01; Rh -1.90 4.24 8.32; Rh 1.90 -4.26 8.32; Rh 0.00 -2.53 9.21; Rh -1.90 1.71 9.21; Rh 1.90 1.71 9.21; Rh 0.00 -3.34 -9.01; Rh 1.90 -5.04 -8.13; Rh -1.90 -1.64 -9.88; Rh 1.90 -1.64 -9.88; Rh 0.00 2.61 -9.88; Rh -3.80 -2.53 9.21; Rh 3.80 -2.53 9.21; Rh 3.80 -5.94 7.53; Rh 1.90 -0.84 10.12; Rh -1.90 -0.84 10.12; Rh 3.80 -3.34 -9.02; Rh 0.00 3.41 10.12; Rh 0.00 0.04 -10.68; Rh 0.00 0.88 10.76; Rh -3.80 2.61 -9.88; Rh -3.80 5.15 -9.01; Rh -3.80 3.41 10.12; Rh -3.80 0.05 -10.68; Rh 3.80 0.05 -10.68; Rh -1.90 -3.37 10.76; Rh 1.90 -3.37 10.76; Rh -3.80 0.88 10.76; Rh 3.80 0.88 10.76; Rh 1.90 -4.20 -10.68; Rh -1.90 4.29 -10.68; Rh 0.00 -2.48 -11.57; Rh -1.90 1.77 -11.57; Rh 1.90 1.77 -11.57; Rh 3.80 -5.09 10.12; Rh 0.00 -1.64 11.95; Rh 3.80 -5.89 -9.88; Rh 1.90 2.61 11.95; Rh -1.90 2.61 11.95; Rh -3.80 -2.48 -11.57; Rh 3.80 -2.48 -11.57; Rh 1.90 -0.78 -12.47; Rh -1.90 -0.78 -12.47; Rh -3.80 -1.64 11.95; Rh 3.80 -1.64 11.95; Rh 0.00 3.47 -12.47; Rh 0.00 0.95 -13.12; Rh -3.80 3.47 -12.47; Rh -1.90 -3.30 -13.12; Rh 1.90 -3.30 -13.12; Rh -3.80 0.95 -13.12; Rh 3.80 0.95 -13.12; Rh 3.80 -5.03 -12.47"}, "run_times": ["relaxations with the learned potential PET-MAD, which propose the guest's sites, 3 runs (108 to 150 atoms): 94 to 104 s each on 16 vCPUs (AMD EPYC, Intel Xeon).", "r²SCAN relaxation, 4 runs (108 to 109 atoms): 100 to 398 s each on 8 vCPUs (AMD EPYC).", "r²SCAN single point, with a search for lower electronic states, in the DFT code, 9 runs (108 to 150 atoms): 33 to 231 s each on one H200.", "r²SCAN single point, with a search for lower electronic states, in the DFT code (108 atoms): 361 s on 16 vCPUs (AMD EPYC).", "PBEsol stresses of the perfect crystal, for its lattice, in the DFT code (1 atoms): 6 s on 16 vCPUs (AMD EPYC).", "PBEsol single point, with a search for lower electronic states, in the DFT code, 2 runs (108 atoms): 144 to 250 s each on 8 vCPUs (AMD EPYC).", "RPBE stresses of the perfect crystal, for its lattice, in the DFT code (1 atoms): 5 s on 16 vCPUs (AMD EPYC).", "RPBE single point, with a search for lower electronic states, in the DFT code, 2 runs (108 atoms): 247 to 373 s each on 8 vCPUs (AMD EPYC).", "r²SCAN relaxation, 6 runs (150 atoms): 11 to 33 s each on one H200.", "r²SCAN relaxation, 6 runs (150 atoms): 10 to 74 s each on one H100.", "r²SCAN single point, with a search for lower electronic states, in the DFT code, 3 runs (150 atoms): 58 to 373 s each on one H100.", "PBEsol single point, with a search for lower electronic states, in the DFT code (150 atoms): 26 s on one H100.", "PBEsol single point, with a search for lower electronic states, in the DFT code (150 atoms): 1,067 s on 16 vCPUs (Intel Xeon).", "RPBE single point, with a search for lower electronic states, in the DFT code, 4 runs (150 atoms): 29 to 47 s each on one H200.", "RPBE single point, with a search for lower electronic states, in the DFT code (150 atoms): 758 s on 16 vCPUs (AMD EPYC).", "r²SCAN relaxation, 2 runs (150 atoms): 1,214 to 2,911 s each on 16 vCPUs (AMD EPYC, Intel Xeon).", "r²SCAN relaxation, in which at least one calculation stopped for want of memory: 2,804 s on 16 vCPUs (Intel Xeon).", "PBEsol single point, with a search for lower electronic states, in the DFT code, 3 runs (150 atoms): 38 to 44 s each on one H200."]}